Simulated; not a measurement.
{"material": "Fm-3m RbI(110) on P2₁/c ZnAs₂(100)", "family": "junctions of semiconductors and insulators", "design": {"substrate": "ZnAs2", "film": "RbI", "fit": 1}, "method": "One abrupt interface between two stoichiometric slabs in vacuum, at 0 K, with the film strained to the substrate. Indices are on the axes of each space group's standard setting. Each crystal was relaxed beforehand in r²SCAN+rVV10 in VASP. The learned potential PET-MAD ranked its faces and endings, and with D3 chose the arrangement, and but for magnetic metals and some other magnets set the film's thinning and inner displacements and each slab's far face, which DFT holds as they are. r²SCAN+rVV10 in our DFT code (PAW, 480 eV, dipole correction) relaxed up to 6 Å on each side of the interface, and the same atoms of each slab alone, for up to three pairs of endings. The values are those of the pair with the highest work of separation less the cost of its two cuts, which is the potential's less what the bare slabs gain in DFT. Band edges are those of the unstrained bulk crystals in HSE06, plus any spin–orbit shift from r²SCAN in VASP, lined up by the atoms' potentials in each slab's middle, and followed to the interface along any field there.", "check_against_measurements": {"summary": "The valence offsets were compared with published measurements on 103 pairs, whatever face was measured, and the conduction offsets on 40, many of them derived from measured gaps. They were 0.91 and 0.93 eV off (root mean square). Half of the valence offsets were within 0.38 eV, but 19 missed by over 1 eV, and the worst by 3.9 eV. Sorted afterwards, those with a face that is said to be made neutral by a partly filled plane, or with a warning of a field, did no better than predicting no change, and those with a gap of over 6 eV were about 1.2 eV off. The work and the dipole are unchecked. About a fifth of the library was added after this comparison: most of its magnets, ordered alloys and semimetals, every crystal of over 24 atoms, and those with Pr, Nd or a noble gas.", "properties": {"valence offset": {"bar": "missed, with a mean error in a change of 0.92 eV, against a bar of 0.35 and 1.76 for predicting no change", "least_change_taken_as_resolved": "0.95 eV"}, "conduction offset": {"bar": "missed, with a mean error in a change of 0.70 eV, against a bar of 0.35 and 1.42 for predicting no change", "least_change_taken_as_resolved": "0.95 eV"}}}, "known_limit": "Our DFT code often warns that a k-mesh, which is shifted off Γ, lacks the crystal's symmetry. For 107 bulk crystals with that warning, the HSE06 gaps were within 0.1 eV of VASP's. Its effect on the slabs is untested.", "warnings": ["Nothing tests how far the two crystals would react in time, or whether this interface could be grown. Other faces, endings or oxygen contents can give very different values."], "caution": "Some of these results are doubtful; see the notes after them.", "substrate": {"formula": "ZnAs2", "space_group": "P2_1/c", "lattice_lengths_A": [9.262, 7.651, 7.978], "face": "(100)", "cells_in_the_ending": 1, "outer_planes_before_relaxing": "Zn₂As₂, As₄ at 1.3 Å, Zn₂As₂ at 2.8 Å", "on_the_relaxed_bare_face": "each element's outermost atom lies at a depth of 0.0 Å for As and 0.5 Å for Zn", "hse06_gap_eV": 0.88, "r2scan_rvv10_gap_without_spin_orbit_coupling_eV": 0.49, "spin_orbit_coupling_included": true, "bare_ionisation_energy_eV": 4.61, "bare_electron_affinity_eV": 3.73}, "film": {"formula": "RbI", "space_group": "Fm-3m", "lattice_lengths_A": [7.315, 7.315, 7.315], "face": "(110)", "cells_in_the_ending": 1, "outer_planes_before_relaxing": "RbI, RbI at 2.6 Å", "on_the_relaxed_bare_face": "each element's outermost atom lies at a depth of 0.0 Å for I and 0.1 Å for Rb", "note": "The lattice lengths are the unstrained crystal's, and the bare levels the strained film's.", "hse06_gap_eV": 4.61, "r2scan_rvv10_gap_without_spin_orbit_coupling_eV": 4.42, "spin_orbit_coupling_included": true, "bare_ionisation_energy_eV": 5.96, "bare_electron_affinity_eV": 1.36}, "fit": "3 cells of RbI(110) on 2 of ZnAs₂(100), with [001] along [010], in 122.1 Å² and 186 atoms; the film is strained by +4.6% and +2.8% in the plane and −2.3% along its normal", "values": {"valence_offset_eV": -2.52, "conduction_offset_eV": 1.2, "work_of_separation_J_per_m2": 0.32, "shortest_distance_across_A": 2.82, "interface_dipole_eV": -1.17, "alignment": "straddling (type I), with the lower conduction edge in ZnAs₂ and the higher valence edge in ZnAs₂"}, "standard_errors": {}, "definitions": {"valence_offset_eV": "The film's valence edge less the substrate's.", "conduction_offset_eV": "The film's conduction edge less the substrate's.", "work_of_separation_J_per_m2": "The energy to part the interface into two relaxed slabs, with the film still strained.", "shortest_distance_across_A": "The shortest distance between an atom of the substrate and one of the film.", "interface_dipole_eV": "How far joining raises the film's levels against the substrate's, from where a common vacuum level puts them."}, "search": ["the learned potential PET-MAD, with D3's dispersion, relaxed 32 placings, and has a work of separation of 0.33 J/m² for this one", "ZnAs₂ ends, before relaxing and in one cell of its face, in Zn₂As₂, As₄ at 1.3 Å, Zn₂As₂ at 2.8 Å", "RbI ends, before relaxing and in one cell of its face, in RbI, RbI at 2.6 Å"], "other_endings": [], "bonding": "shortest distance across 2.82 Å (I–Zn, the film's atom first); contacts within 1.17 times their covalent radii and 0.7 Å of both atoms' shortest: I–Zn 2.5 per nm² at 2.82–2.95 Å, Rb–As 2.5 per nm² at 3.35–3.39 Å", "structure": {"cell_A": [[7.651, 0.0, 0.0], [0.0, 15.955, 0.0], [0.0, 0.0, 56.0]], "symbols": "Zn Zn As As As As As As Zn Zn As As As As Zn Zn As As As As As As Zn Zn Zn Zn As As As As As As Zn Zn As As As As Zn Zn As As As As As As Zn Zn Zn Zn As As As As As As Zn Zn As As As As Zn Zn As As As As As As Zn Zn Zn Zn As As As As As As Zn Zn As As As As Zn Zn As As As As As As Zn Zn Zn Zn As As As As As As Zn Zn As As As As Zn Zn As As As As As As Zn Zn Zn Zn As As As As As As Zn Zn As As As As Zn Zn As As As As As As Zn Zn Rb I Rb I Rb I Rb I Rb I Rb I Rb I Rb I Rb I Rb I Rb I Rb I Rb I Rb I Rb I Rb I Rb I Rb I Rb I Rb I Rb I", "substrate_atoms": 144, "positions_from_the_learned_potential_A": [[4.9, 4.98, 7.11], [6.58, 0.99, 7.1], [4.22, 0.97, 6.56], [7.25, 4.96, 6.56], [3.85, 2.94, 7.98], [7.62, 6.94, 7.98], [3.89, 7.01, 8.04], [7.59, 3.02, 8.04], [1.9, 6.97, 9.45], [1.92, 2.98, 9.45], [5.69, 3.0, 9.6], [5.79, 6.99, 9.6], [1.95, 4.98, 10.78], [1.87, 0.99, 10.78], [5.75, 1.01, 10.95], [5.72, 4.99, 10.95], [3.74, 1.01, 12.34], [0.09, 5.0, 12.34], [3.77, 4.97, 12.38], [0.06, 0.98, 12.38], [3.25, 6.99, 13.67], [0.57, 3.0, 13.67], [3.05, 2.98, 13.7], [0.77, 6.97, 13.7], [4.6, 6.98, 15.71], [6.88, 2.99, 15.71], [4.4, 2.98, 15.74], [7.08, 6.96, 15.74], [3.88, 4.99, 17.03], [7.59, 1.01, 17.03], [3.91, 0.97, 17.07], [7.57, 4.96, 17.07], [1.91, 0.99, 18.49], [1.92, 4.98, 18.49], [5.7, 4.98, 18.62], [5.77, 0.99, 18.62], [1.95, 6.98, 19.84], [1.88, 2.99, 19.84], [5.74, 2.99, 19.96], [5.73, 6.98, 19.96], [3.74, 3.01, 21.39], [0.09, 7.0, 21.39], [3.77, 6.97, 21.43], [0.06, 2.98, 21.43], [3.25, 1.01, 22.72], [0.57, 5.0, 22.72], [3.05, 4.98, 22.75], [0.77, 0.99, 22.75], [4.6, 1.0, 24.75], [6.88, 4.99, 24.75], [4.4, 4.97, 24.78], [7.08, 0.98, 24.78], [3.88, 6.99, 26.07], [7.59, 3.0, 26.07], [3.91, 2.97, 26.11], [7.57, 6.96, 26.11], [1.9, 2.97, 27.5], [1.92, 6.97, 27.5], [5.71, 6.99, 27.67], [5.77, 2.99, 27.67], [1.94, 0.99, 28.86], [1.85, 4.97, 28.83], [5.77, 4.99, 28.99], [5.73, 1.0, 29.02], [3.76, 4.95, 30.36], [0.07, 1.04, 30.43], [3.77, 0.94, 30.46], [0.05, 4.99, 30.47], [3.43, 2.95, 31.76], [0.37, 6.99, 31.87], [2.73, 6.98, 31.32], [1.0, 3.04, 31.67], [4.9, 12.96, 7.11], [6.58, 8.97, 7.1], [4.22, 8.95, 6.56], [7.25, 12.94, 6.56], [3.85, 10.92, 7.98], [7.62, 14.91, 7.98], [3.89, 14.99, 8.04], [7.59, 11.0, 8.04], [1.9, 14.95, 9.45], [1.92, 10.96, 9.45], [5.69, 10.98, 9.6], [5.79, 14.97, 9.6], [1.95, 12.95, 10.78], [1.87, 8.96, 10.78], [5.75, 8.99, 10.95], [5.72, 12.97, 10.95], [3.74, 8.99, 12.34], [0.09, 12.98, 12.34], [3.77, 12.95, 12.38], [0.06, 8.96, 12.38], [3.25, 14.96, 13.67], [0.57, 10.97, 13.67], [3.05, 10.96, 13.7], [0.77, 14.95, 13.7], [4.6, 14.96, 15.71], [6.88, 10.97, 15.71], [4.4, 10.95, 15.74], [7.08, 14.94, 15.74], [3.88, 12.97, 17.03], [7.59, 8.98, 17.03], [3.91, 8.95, 17.07], [7.57, 12.94, 17.07], [1.91, 8.97, 18.49], [1.92, 12.96, 18.49], [5.7, 12.96, 18.62], [5.77, 8.97, 18.62], [1.95, 14.96, 19.84], [1.88, 10.97, 19.84], [5.74, 10.97, 19.96], [5.73, 14.95, 19.96], [3.74, 10.99, 21.39], [0.09, 14.97, 21.39], [3.77, 14.94, 21.43], [0.06, 10.95, 21.43], [3.25, 8.98, 22.72], [0.57, 12.97, 22.72], [3.05, 12.96, 22.75], [0.77, 8.97, 22.75], [4.6, 8.98, 24.75], [6.88, 12.97, 24.75], [4.4, 12.95, 24.78], [7.08, 8.96, 24.78], [3.88, 14.97, 26.07], [7.59, 10.98, 26.07], [3.91, 10.95, 26.11], [7.57, 14.94, 26.11], [1.9, 10.97, 27.51], [1.91, 14.95, 27.52], [5.71, 14.97, 27.67], [5.77, 10.99, 27.67], [1.95, 8.96, 28.85], [1.84, 12.95, 28.86], [5.75, 12.98, 29.02], [5.75, 8.99, 29.0], [3.73, 13.03, 30.4], [0.08, 8.97, 30.43], [3.8, 9.03, 30.45], [0.03, 12.93, 30.49], [3.44, 11.07, 31.78], [0.37, 14.98, 31.77], [2.81, 14.95, 31.71], [1.01, 10.91, 31.66], [5.33, 9.49, 49.37], [1.5, 4.18, 49.44], [1.51, 6.83, 47.02], [5.33, 6.84, 47.02], [5.33, 4.17, 44.44], [1.5, 9.49, 44.44], [1.5, 6.83, 41.91], [5.33, 6.83, 41.91], [5.33, 4.17, 39.38], [1.5, 4.17, 39.38], [1.18, 6.86, 36.68], [4.98, 6.86, 36.79], [4.95, 4.07, 34.54], [0.83, 3.84, 34.4], [5.33, 14.81, 49.37], [1.5, 9.5, 49.44], [1.51, 12.15, 47.02], [5.33, 12.15, 47.02], [5.33, 9.49, 44.44], [1.5, 14.81, 44.44], [1.5, 12.15, 41.91], [5.33, 12.15, 41.91], [5.33, 9.49, 39.38], [1.5, 9.49, 39.38], [1.85, 12.19, 36.94], [5.58, 12.09, 36.95], [5.01, 9.55, 34.39], [0.89, 9.95, 34.37], [5.33, 4.17, 49.37], [1.5, 14.82, 49.44], [1.51, 1.51, 47.02], [5.33, 1.52, 47.02], [5.33, 14.81, 44.44], [1.5, 4.17, 44.44], [1.5, 1.51, 41.91], [5.33, 1.51, 41.91], [5.33, 14.81, 39.38], [1.5, 14.81, 39.38], [1.81, 1.49, 36.93], [5.6, 1.53, 36.98], [6.53, 14.77, 34.78], [3.0, 14.86, 34.48]], "relaxed_positions_A": [[4.9, 4.98, 7.11], [6.58, 0.99, 7.1], [4.22, 0.97, 6.56], [7.25, 4.96, 6.56], [3.85, 2.94, 7.98], [7.62, 6.94, 7.98], [3.89, 7.01, 8.04], [7.59, 3.02, 8.04], [1.9, 6.97, 9.45], [1.92, 2.98, 9.45], [5.69, 3.0, 9.6], [5.79, 6.99, 9.6], [1.95, 4.98, 10.78], [1.87, 0.99, 10.78], [5.75, 1.01, 10.95], [5.72, 4.99, 10.95], [3.74, 1.01, 12.34], [0.09, 5.0, 12.34], [3.77, 4.97, 12.38], [0.06, 0.98, 12.38], [3.25, 6.99, 13.67], [0.57, 3.0, 13.67], [3.05, 2.98, 13.7], [0.77, 6.97, 13.7], [4.6, 6.98, 15.71], [6.88, 2.99, 15.71], [4.4, 2.98, 15.74], [7.08, 6.96, 15.74], [3.88, 4.99, 17.03], [7.59, 1.01, 17.03], [3.91, 0.97, 17.07], [7.57, 4.96, 17.07], [1.91, 0.99, 18.49], [1.92, 4.98, 18.49], [5.7, 4.98, 18.62], [5.77, 0.99, 18.62], [1.95, 6.98, 19.84], [1.88, 2.99, 19.84], [5.74, 2.99, 19.96], [5.73, 6.98, 19.96], [3.74, 3.01, 21.39], [0.09, 7.0, 21.39], [3.77, 6.97, 21.43], [0.06, 2.98, 21.43], [3.25, 1.01, 22.72], [0.57, 5.0, 22.72], [3.05, 4.98, 22.75], [0.77, 0.99, 22.75], [4.6, 1.0, 24.75], [6.88, 4.99, 24.75], [4.4, 4.97, 24.78], [7.08, 0.98, 24.78], [3.88, 6.99, 26.07], [7.59, 3.0, 26.07], [3.91, 2.97, 26.11], [7.57, 6.96, 26.11], [1.91, 2.97, 27.53], [1.92, 6.97, 27.53], [5.7, 6.99, 27.65], [5.77, 2.99, 27.65], [1.94, 0.99, 28.9], [1.85, 4.98, 28.87], [5.76, 4.99, 28.98], [5.73, 1.0, 29.0], [3.76, 4.94, 30.4], [0.06, 1.04, 30.44], [3.78, 0.96, 30.48], [0.03, 5.02, 30.49], [3.41, 2.96, 31.79], [0.38, 6.99, 31.91], [2.76, 6.99, 31.37], [0.97, 3.04, 31.65], [4.9, 12.96, 7.11], [6.58, 8.97, 7.1], [4.22, 8.95, 6.56], [7.25, 12.94, 6.56], [3.85, 10.92, 7.98], [7.62, 14.91, 7.98], [3.89, 14.99, 8.04], [7.59, 11.0, 8.04], [1.9, 14.95, 9.45], [1.92, 10.96, 9.45], [5.69, 10.98, 9.6], [5.79, 14.97, 9.6], [1.95, 12.95, 10.78], [1.87, 8.96, 10.78], [5.75, 8.99, 10.95], [5.72, 12.97, 10.95], [3.74, 8.99, 12.34], [0.09, 12.98, 12.34], [3.77, 12.95, 12.38], [0.06, 8.96, 12.38], [3.25, 14.96, 13.67], [0.57, 10.97, 13.67], [3.05, 10.96, 13.7], [0.77, 14.95, 13.7], [4.6, 14.96, 15.71], [6.88, 10.97, 15.71], [4.4, 10.95, 15.74], [7.08, 14.94, 15.74], [3.88, 12.97, 17.03], [7.59, 8.98, 17.03], [3.91, 8.95, 17.07], [7.57, 12.94, 17.07], [1.91, 8.97, 18.49], [1.92, 12.96, 18.49], [5.7, 12.96, 18.62], [5.77, 8.97, 18.62], [1.95, 14.96, 19.84], [1.88, 10.97, 19.84], [5.74, 10.97, 19.96], [5.73, 14.95, 19.96], [3.74, 10.99, 21.39], [0.09, 14.97, 21.39], [3.77, 14.94, 21.43], [0.06, 10.95, 21.43], [3.25, 8.98, 22.72], [0.57, 12.97, 22.72], [3.05, 12.96, 22.75], [0.77, 8.97, 22.75], [4.6, 8.98, 24.75], [6.88, 12.97, 24.75], [4.4, 12.95, 24.78], [7.08, 8.96, 24.78], [3.88, 14.97, 26.07], [7.59, 10.98, 26.07], [3.91, 10.95, 26.11], [7.57, 14.94, 26.11], [1.91, 10.97, 27.54], [1.91, 14.94, 27.55], [5.71, 14.96, 27.65], [5.77, 10.98, 27.66], [1.97, 8.96, 28.89], [1.84, 12.95, 28.9], [5.74, 12.97, 29.0], [5.76, 8.98, 28.99], [3.74, 13.02, 30.42], [0.08, 8.95, 30.44], [3.81, 9.05, 30.48], [0.01, 12.94, 30.51], [3.42, 11.07, 31.82], [0.38, 14.99, 31.78], [2.82, 14.96, 31.7], [0.99, 10.91, 31.65], [5.38, 9.5, 49.35], [1.55, 4.19, 49.43], [1.56, 6.84, 47.0], [5.38, 6.84, 47.0], [5.38, 4.18, 44.42], [1.55, 9.5, 44.42], [1.55, 6.84, 41.9], [5.38, 6.84, 41.9], [5.38, 4.18, 39.37], [1.55, 4.18, 39.37], [1.2, 6.88, 36.67], [5.02, 6.87, 36.82], [5.04, 4.16, 34.46], [0.92, 3.91, 34.44], [5.38, 14.82, 49.35], [1.55, 9.51, 49.43], [1.56, 12.16, 47.0], [5.38, 12.16, 47.0], [5.38, 9.5, 44.42], [1.55, 14.82, 44.42], [1.55, 12.16, 41.9], [5.38, 12.16, 41.9], [5.38, 9.5, 39.37], [1.55, 9.5, 39.37], [1.85, 12.19, 36.92], [5.6, 12.09, 36.94], [5.09, 9.49, 34.31], [0.97, 9.87, 34.41], [5.38, 4.18, 49.35], [1.55, 14.82, 49.43], [1.56, 1.52, 47.0], [5.38, 1.52, 47.0], [5.38, 14.82, 44.42], [1.55, 4.18, 44.42], [1.55, 1.52, 41.9], [5.38, 1.52, 41.9], [5.38, 14.82, 39.37], [1.55, 14.82, 39.37], [1.82, 1.49, 36.9], [5.6, 1.55, 36.95], [6.42, 14.77, 34.71], [2.9, 14.82, 34.52]], "largest_force_eV_per_A": 0.019}, "notes_on_the_results": {"warnings": ["The joined cell has rearranged, moving an atom of I in RbI by 1.4 Å, and another search could end elsewhere."]}, "run_times": ["structure search with the learned potential PET-MAD and D3 (186 atoms): 313 s on 16 vCPUs (AMD EPYC).", "r²SCAN+rVV10 potentials and edges of a bulk crystal in our DFT code, 2 runs (2 to 24 atoms): 3 to 14 s each on 16 vCPUs (AMD EPYC).", "HSE06 band edges of a bulk crystal in our DFT code (24 atoms): 10 s on 60 vCPUs (AMD EPYC).", "HSE06 band edges of a bulk crystal in our DFT code (2 atoms): 5 s on 16 vCPUs (AMD EPYC).", "r²SCAN+rVV10 relaxation of a slab in our DFT code, 3 runs (42 to 186 atoms): 45 to 930 s each on 16 vCPUs (AMD EPYC, Intel Xeon).", "r²SCAN+rVV10 single point of a slab in our DFT code, 3 runs (42 to 186 atoms): 65 to 482 s each on 16 vCPUs (AMD EPYC, Intel Xeon)."]}